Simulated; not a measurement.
{"formula": "MgSb2Se4", "space_group": "C2/m", "property": "effective masses", "method": {"name": "r²SCAN+rVV10 without spin–orbit coupling or phonons, as the bare bands' conductivity masses, averaged over each edge's carriers at 300 K", "program": "The DFT code and BoltzTraP2 26.3.1", "known_error": "In our tests against HSE06 with spin–orbit coupling, r²SCAN's mean masses were 8% off for the electrons of 12 semiconductors and 13% off for the holes of nine, which were mostly too light."}, "notes": ["A carrier's mass is the harmonic mean over directions.", "The distance to the next band is the least at one k-point, among the states within 0.1 eV of the edge.", "Spin–orbit coupling on its heavy atoms can change the masses markedly.", "Coordinates of k are in the reciprocal axes of the conventional cell.", "The remaining notes are on the crystal's structure and ground state.", "Without spin–orbit coupling, a narrow gap in r²SCAN+rVV10 of a compound of Sb, Te, Hg or Tl can be too wide as well as too narrow."], "values": {"electron_mass_mₑ": 0.27, "electron_masses_by_direction_mₑ": {"along b": 0.16, "at 19° from c": 0.28, "at 19° from the normal to the bc plane": 0.77}, "electron_density_of_states_mass_mₑ": 0.31, "effective_density_of_conduction_states_at_300_K_per_cm3": 4.3e+18, "conduction_bottom_at": "zone-boundary point k = (1, 0, 0)", "distance_to_the_next_conduction_band_eV": 0.96, "hole_mass_mₑ": 0.69, "hole_masses_by_direction_mₑ": {"at 3° from the normal to the ab plane": 0.4, "at 3° from a": 0.74, "along b": 2.0}, "hole_density_of_states_mass_mₑ": 1.1, "effective_density_of_valence_states_at_300_K_per_cm3": 2.9e+19, "valence_top_at": "near k = (0.01, 0.05, −0.5)", "distance_to_the_next_valence_band_eV": 0.38}, "structure": {"cell": {"a": 13.222, "b": 3.961, "c": 7.781, "beta": 103.13}, "sites": [["Mg", "2a", 0, 0, 0], ["Sb", "4i", 0.2646, 0, 0.7604], ["Se", "4i", 0.1194, 0, 0.3365], ["Se", "4i", 0.3784, 0, 0.0831]], "relaxed_in": "r²SCAN+rVV10", "starting_structure": "a guess, made by putting other elements into another crystal's structure, and relaxing or resizing it with learned potentials"}, "ground_state": {"method": "r²SCAN+rVV10", "program": "dft", "energy_above_hull_meV_per_atom": 9, "magnetic_order": "none"}, "run_times": {"this_property": ["r²SCAN+rVV10 single point with band energies, 2 runs (7 atoms, 60 k-points): 5 s (bands at 1 k-point) and 12 s (bands at 82 k-points) on 4 vCPUs (AMD EPYC).", "r²SCAN+rVV10 single point with band energies, 4 runs (7 atoms, 60 k-points): from 8 s to 11 s (both of those: bands at 320 k-points) on 16 vCPUs (AMD EPYC), summing to 38 s.", "BoltzTraP2, band interpolation and Boltzmann transport (7 atoms, 3 bands, 574 irreducible k-points): 6 s on 4 vCPUs (AMD EPYC).", "Together these used 12 vCPU-minutes."]}}